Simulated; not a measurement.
{"material": "amorphous Ge₃₁As₁₂Se₅₇", "family": "chalcogenide glasses", "design": {"Ge": 31, "As": 12, "Sb": 0, "Si": 0, "Ga": 0, "chalcogens": {"Se": 100}}, "nominal_atomic_percent": {"Ge": 31, "As": 12, "Se": 57.0}, "method": "One small cell of this glass, which a learned potential quenched from the melt. r²SCAN-D3 in the DFT code relaxed the atoms without spin, in a cell whose volume the potential had set, and HSE06 was run on the result. A gap lies between a cell's highest filled and lowest empty levels at Γ. The gap without tail states leaves about four orbitals per hundred atoms out of each band. The formation energy is from the elements' crystals, with no correction. The quench is many orders of magnitude faster than any real melt's, and the glass has no hydrogen or pores, so a deposited film may be denser or lighter. This composition may crystallise or unmix when it is really melted. In tests r²SCAN-D3 lowered the potential's resting cells by 20 to 75 meV/atom, so the potential's structures are approximate.", "check_against_measurements": "None of these values has been checked against measurements.", "atoms_in_the_cell": {"As": 8, "Ge": 25, "Se": 45}, "shows_crystalline_order": false, "formation_energy_ev_per_atom": -0.132, "r2scan_gap_ev": 0.477, "r2scan_gap_without_tail_states_ev": 1.229, "hse06_gap_ev": 0.809, "hse06_gap_without_tail_states_ev": 1.675, "relaxation": {"converged": true, "steps": 14, "energy_change_ev": -2.352, "largest_force_left_ev_per_angstrom": 0.056}, "structure_from_the_learned_potential": {"cubic_cell_side_angstrom": 13.257, "positions_angstrom": {"As": [[7.125, 8.581, 1.256], [11.369, 12.309, 11.809], [12.067, 2.789, 0.171], [11.104, 1.599, 7.294], [13.078, 11.395, 8.337], [10.546, 0.726, 0.222], [5.599, 3.759, 10.128], [10.907, 11.457, 7.075]], "Ge": [[4.637, 12.756, 2.515], [5.932, 7.257, 7.34], [10.457, 9.61, 0.16], [5.233, 1.106, 7.62], [0.662, 5.116, 11.267], [0.644, 13.03, 5.155], [4.693, 3.666, 7.81], [2.36, 0.094, 1.768], [6.584, 5.265, 0.032], [1.59, 7.231, 3.702], [7.24, 1.558, 0.749], [7.343, 0.783, 4.365], [8.091, 3.972, 4.435], [12.976, 7.724, 6.865], [7.708, 5.042, 9.866], [3.74, 8.835, 13.154], [1.145, 2.045, 13.01], [5.386, 8.669, 3.199], [1.718, 2.033, 7.664], [5.454, 7.924, 10.441], [10.144, 5.841, 7.124], [11.46, 6.283, 3.557], [6.141, 10.811, 5.632], [3.779, 10.646, 9.031], [0.315, 7.698, 0.238]], "Se": [[1.795, 13.041, 12.722], [9.337, 3.936, 8.626], [4.69, 6.436, 12.193], [5.523, 3.182, 0.466], [12.883, 9.045, 8.872], [4.246, 10.786, 4.064], [2.246, 3.216, 11.31], [9.863, 13.134, 8.446], [11.295, 7.501, 12.738], [0.407, 8.819, 2.348], [12.535, 5.598, 7.798], [1.44, 11.303, 6.563], [9.17, 9.447, 2.172], [8.732, 1.513, 12.14], [6.8, 8.467, 5.393], [0.705, 12.165, 2.981], [8.059, 11.823, 4.652], [10.505, 4.363, 5.036], [8.696, 1.927, 2.68], [11.48, 13.187, 5.365], [11.724, 3.848, 11.364], [6.558, 1.597, 9.702], [12.975, 1.478, 8.819], [6.329, 12.57, 0.862], [0.402, 5.215, 3.926], [5.163, 10.121, 11.293], [1.074, 5.499, 0.449], [12.323, 11.045, 0.378], [8.567, 5.349, 12.048], [7.561, 7.463, 9.185], [1.622, 1.891, 5.301], [1.921, 7.921, 5.94], [11.247, 8.191, 5.313], [2.048, 2.453, 1.928], [5.928, 11.411, 7.921], [5.063, 1.258, 4.048], [3.148, 0.586, 8.864], [3.782, 6.85, 2.785], [7.366, 6.313, 2.023], [2.395, 4.303, 7.871], [3.943, 7.882, 8.559], [9.405, 10.89, 11.724], [1.673, 8.778, 11.849], [7.966, 2.148, 6.154], [5.74, 5.174, 6.275]]}}, "structure_relaxed_by_dft": {"cubic_cell_side_angstrom": 13.257, "positions_angstrom": {"As": [[7.193, 8.521, 0.783], [11.622, 12.37, 11.607], [11.934, 2.583, 0.295], [11.231, 1.967, 7.565], [13.188, 11.518, 8.374], [10.576, 0.426, 0.192], [5.548, 3.933, 10.321], [10.812, 11.742, 7.481]], "Ge": [[4.403, 12.764, 2.698], [6.587, 7.513, 7.521], [10.613, 9.597, 13.002], [5.552, 1.063, 7.896], [0.441, 5.034, 11.109], [0.294, 13.206, 5.158], [5.001, 3.587, 7.919], [2.134, 0.137, 1.914], [6.609, 5.152, 0.119], [1.669, 7.232, 3.67], [7.183, 1.44, 0.79], [7.3, 0.822, 4.454], [7.778, 4.186, 4.66], [12.99, 7.876, 6.707], [7.869, 4.818, 10.187], [3.591, 9.308, 13.099], [1.049, 2.001, 13.008], [5.579, 8.247, 2.793], [1.817, 2.127, 7.608], [5.501, 7.731, 10.68], [10.031, 6.142, 7.297], [11.199, 6.673, 3.544], [6.08, 10.575, 5.35], [3.758, 9.996, 8.741], [0.475, 7.648, 0.178]], "Se": [[1.817, 12.944, 12.862], [9.527, 4.04, 8.658], [4.649, 6.54, 12.565], [5.489, 3.139, 0.723], [12.958, 9.138, 8.739], [4.191, 10.599, 3.836], [1.974, 3.054, 11.142], [9.964, 0.339, 8.839], [11.425, 7.388, 12.809], [0.916, 8.944, 2.149], [12.46, 5.812, 7.708], [1.071, 11.305, 6.276], [9.012, 9.772, 1.593], [8.645, 1.139, 12.204], [6.877, 8.381, 4.817], [0.181, 12.502, 2.919], [7.942, 11.795, 4.567], [10.171, 4.848, 5.13], [8.596, 1.74, 2.673], [11.17, 13.256, 5.605], [11.525, 3.695, 11.513], [6.041, 1.639, 10.348], [13.113, 1.655, 8.939], [5.939, 12.634, 0.891], [0.182, 5.458, 3.811], [5.129, 10.062, 11.065], [1.125, 5.433, 0.249], [12.486, 10.957, 0.149], [8.769, 4.876, 12.418], [7.754, 7.369, 10.009], [1.166, 2.117, 5.307], [2.006, 8.027, 5.886], [11.406, 8.599, 5.157], [2.134, 2.482, 1.864], [5.924, 10.802, 7.693], [4.947, 1.105, 4.351], [3.19, 0.376, 8.272], [3.893, 6.523, 2.898], [7.385, 6.396, 2.088], [2.708, 4.319, 7.737], [4.221, 7.388, 8.698], [9.839, 10.792, 11.086], [1.777, 8.727, 11.696], [8.067, 2.192, 6.163], [6.19, 5.24, 6.576]]}}, "run_times": ["a learned potential's quench at 0.5 K/ps in LAMMPS, 4 melts to a run, 4 runs (400 atoms): 7,455 to 8,074 s each on 4 vCPUs (AMD EPYC).", "a learned potential's quench of 6 small cells in LAMMPS (81 atoms): 319 s on 4 vCPUs (AMD EPYC).", "r²SCAN-D3 relaxation, 6 runs (78 to 81 atoms): 129 to 376 s each on 16 vCPUs (AMD EPYC).", "r²SCAN-D3 single point, 6 runs (78 to 81 atoms): 9 to 25 s each on 16 vCPUs (AMD EPYC, Intel Xeon).", "HSE06 single point, 6 runs (78 to 81 atoms): 32 to 63 s each on 16 vCPUs (AMD EPYC, Intel Xeon)."]}